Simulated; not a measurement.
{"material": "Cmcm BaPd(010) on Pcca BiGaO₃(100)", "family": "metals on semiconductors and insulators", "design": {"substrate": "BiGaO3", "film": "BaPd", "fit": 1}, "method": "One abrupt interface between two stoichiometric slabs in vacuum, at 0 K, with the film strained to the substrate. Indices are on the axes of each space group's standard setting. Each crystal was relaxed beforehand in r²SCAN+rVV10 in VASP. The learned potential PET-MAD ranked its faces and endings, and with D3 chose the arrangement, and but for magnetic metals and some other magnets set the film's thinning and inner displacements and each slab's far face, which DFT holds as they are. r²SCAN+rVV10 in our DFT code (PAW, 480 eV, dipole correction) relaxed up to 6 Å on each side of the interface, and the same atoms of each slab alone, for up to three pairs of endings. The values are those of the pair with the highest work of separation less the cost of its two cuts, which is the potential's less what the bare slabs gain in DFT. Band edges are those of the unstrained bulk crystals in HSE06, plus any spin–orbit shift from r²SCAN in VASP, lined up by the atoms' potentials in each slab's middle, and followed to the interface along any field there.", "check_against_measurements": {"summary": "The barriers were compared with published measurements on 249 pairs, whatever face was measured and with a pair's two barriers related by its measured gap, and were 0.45 eV off for electrons and 0.53 for holes (root mean square), with the largest misses on wide gaps. Their differences between two substrates under one metal beat predicting none, though for electrons only narrowly without the gaps of over 5 eV, but those between two metals on one substrate didn't: they were 0.44 eV off against 0.38, though 70% of those measured at 0.2 eV or more had the right sign. The works were compared with those of 62 pairs, mostly from liquid drops on ceramics or glass and then raised by 28% (the median by which the solid metals' calculated surface energies exceed their liquids' measured surface tensions), and were 0.76 J/m² too high on average, most of all on nitrides, SiC and diamond, and their differences were worse than predicting none (1.04 against 0.54 J/m²). The dipole is unchecked. Where two metals' barriers were calculated to differ by 0.65 eV or more, the measured difference was typically a third of that, so a ranking of metals is the calculation's, and may not hold in real contacts. The 25 electron barriers that were calculated at 0.6 eV or less, with 1.5 eV or more for holes, were 0.5 eV too low on average. About a fifth of the library was added after this comparison: most of its magnets, ordered alloys and semimetals, every crystal of over 24 atoms, and those with Pr, Nd or a noble gas. Eleven electron barriers with those metals, seven of them Cr's, were then 0.77 eV off, or 0.43 without Cr on BN, which was 2.2 eV too low. Three more were stopped unfinished.", "properties": {"electron barrier": {"bar": "missed, with an error in a change of substrate of 0.63 eV, against a bar of 0.40 and 1.31 for predicting no change", "least_change_taken_as_resolved": "0.65 eV"}, "hole barrier": {"bar": "missed, with an error in a change of substrate of 0.80 eV, against a bar of 0.40 and 1.71 for predicting no change", "least_change_taken_as_resolved": "0.8 eV"}}, "failed": {"a barrier's change between two metals on one substrate": "an error of 0.44 eV, against a bar of 0.40 and 0.38 for predicting no change", "work of separation": "an error in a change of 1.04 J/m², against a bar of 0.45 and 0.54 for predicting no change"}}, "known_limit": "Against measurements of liquid metals on crystals with a gap, this method's works of separation did worse than predicting no change. They are those of ideal, clean faces, and can be many times the measured ones, above all on diamond, SiC and nitrides.", "warnings": ["Nothing tests how far the two crystals would react in time, or whether this interface could be grown. Other faces, endings or oxygen contents can give very different values."], "caution": "Some of these results are doubtful; see the notes after them.", "substrate": {"formula": "BiGaO3", "space_group": "Pcca", "lattice_lengths_A": [5.413, 5.143, 9.878], "face": "(100)", "cells_in_the_ending": 1, "outer_planes_before_relaxing": "O, O₂ at 0.5 Å, Bi₂Ga₂ at 1.4 Å, O₂ at 2.2 Å (the cut goes through a plane of O₂, and leaves it partly filled, with O)", "on_the_relaxed_bare_face": "each element's outermost atom lies at a depth of 0.0 Å for Bi, 0.1 Å for O and 1.3 Å for Ga", "hse06_gap_eV": 2.94, "r2scan_rvv10_gap_without_spin_orbit_coupling_eV": 2.34, "spin_orbit_coupling_included": true, "bare_ionisation_energy_eV": 6.12, "bare_electron_affinity_eV": 3.18}, "film": {"formula": "BaPd", "space_group": "Cmcm", "lattice_lengths_A": [4.395, 11.812, 4.611], "face": "(010)", "cells_in_the_ending": 1, "outer_planes_before_relaxing": "Ba, Pd at 0.8 Å, Pd at 2.5 Å", "on_the_relaxed_bare_face": "each element's outermost atom lies at a depth of 0.0 Å for Ba and 1.0 Å for Pd", "note": "The lattice lengths are the unstrained crystal's, and the bare levels the strained film's.", "bare_work_function_eV": 2.17}, "fit": "5 cells of BaPd(010) on 2 of BiGaO₃(100), with [201] along [001], in 101.6 Å² and 180 atoms; the film is strained by +2.2% and −1.8% in the plane and +0.1% along its normal", "values": {"electron_barrier_eV": 0.56, "hole_barrier_eV": 2.38, "work_of_separation_J_per_m2": 1.24, "shortest_distance_across_A": 2.49, "interface_dipole_eV": -1.57}, "standard_errors": {}, "definitions": {"electron_barrier_eV": "The substrate's conduction edge less the Fermi level.", "hole_barrier_eV": "The Fermi level less the substrate's valence edge.", "work_of_separation_J_per_m2": "The energy to part the interface into two relaxed slabs, with the film still strained.", "shortest_distance_across_A": "The shortest distance between an atom of the substrate and one of the film.", "interface_dipole_eV": "How far joining raises the film's levels against the substrate's, from where a common vacuum level puts them."}, "search": ["the learned potential PET-MAD, with D3's dispersion, relaxed 32 placings, and has a work of separation of 1.26 J/m² for this one", "BiGaO₃ ends, before relaxing and in one cell of its face, in O, O₂ at 0.5 Å, Bi₂Ga₂ at 1.4 Å, O₂ at 2.2 Å (the cut goes through a plane of O₂, and leaves it partly filled, with O)", "BaPd ends, before relaxing and in one cell of its face, in Ba, Pd at 0.8 Å, Pd at 2.5 Å"], "other_endings": [], "bonding": "shortest distance across 2.49 Å (Ba–O, the film's atom first); contacts within 1.17 times their covalent radii and 0.7 Å of both atoms' shortest: Ba–O 10.8 per nm² at 2.49–3.20 Å, Pd–Bi 2.0 per nm² at 2.79 Å, Ba–Bi 1.0 per nm² at 3.22 Å", "structure": {"cell_A": [[0.0, 9.878, 0.0], [-10.286, 0.0, 0.0], [0.0, 0.0, 43.2]], "symbols": "O O O Bi Bi Ga Ga O O O O O O Bi Bi Ga Ga O O O O O O Bi Bi Ga Ga O O O O O O Bi Bi Ga Ga O O O O O O Bi Bi Ga Ga O O O O O O Bi Bi Ga Ga O O O O O O Bi Bi Ga Ga O O O O O O Bi Bi Ga Ga O O O O O O Bi Bi Ga Ga O O O O O O Bi Bi Ga Ga O O O O O O Bi Bi Ga Ga O O O O O O Bi Bi Ga Ga O O O O O O Bi Bi Ga Ga O O O O O O Bi Bi Ga Ga O O O Ba Pd Pd Ba Ba Pd Pd Ba Ba Pd Pd Ba Ba Pd Pd Ba Ba Pd Pd Ba Ba Pd Pd Ba Ba Pd Pd Ba Ba Pd Pd Ba Ba Pd Pd Ba Ba Pd Pd Ba", "substrate_atoms": 140, "positions_from_the_learned_potential_A": [[-2.03, 6.97, 7.13], [-3.49, 9.65, 7.15], [-1.46, 4.16, 7.03], [-4.88, 1.04, 7.91], [-5.5, 5.83, 7.48], [-2.39, 3.91, 8.55], [-2.48, 8.46, 8.05], [-0.93, 9.35, 8.66], [-4.17, 4.08, 8.73], [-1.74, 2.42, 9.42], [-3.19, 7.8, 9.66], [-4.06, 0.72, 9.91], [-1.45, 5.31, 9.63], [-5.11, 8.76, 10.64], [-5.1, 3.75, 10.71], [-2.58, 6.41, 10.71], [-2.55, 1.41, 10.74], [-1.23, 0.48, 11.59], [-4.06, 5.54, 11.4], [-3.31, 2.52, 12.04], [-1.82, 7.3, 12.16], [-3.96, 9.37, 12.56], [-1.19, 4.44, 12.56], [-5.14, 1.13, 13.4], [-5.14, 6.06, 13.4], [-2.57, 3.55, 13.4], [-2.57, 8.49, 13.4], [-1.19, 9.37, 14.24], [-3.96, 4.44, 14.24], [-1.85, 2.47, 14.76], [-3.29, 7.41, 14.76], [-3.96, 0.5, 15.27], [-1.19, 5.44, 15.27], [-5.14, 8.75, 16.11], [-5.14, 3.81, 16.11], [-2.57, 6.33, 16.11], [-2.57, 1.39, 16.11], [-1.19, 0.5, 16.95], [-3.96, 5.44, 16.95], [-3.29, 2.47, 17.46], [-1.85, 7.41, 17.46], [-3.96, 9.37, 17.98], [-1.19, 4.44, 17.98], [-5.14, 1.13, 18.82], [-5.14, 6.06, 18.82], [-2.57, 3.55, 18.82], [-2.57, 8.49, 18.82], [-1.19, 9.37, 19.66], [-3.96, 4.44, 19.66], [-1.81, 2.66, 20.27], [-3.24, 7.39, 20.21], [-3.97, 0.63, 20.72], [-1.13, 5.63, 20.68], [-4.97, 8.74, 21.53], [-5.1, 3.78, 21.46], [-2.48, 6.4, 21.76], [-2.6, 1.52, 21.57], [-1.29, 0.73, 22.5], [-4.1, 5.61, 22.37], [-3.44, 2.66, 22.79], [-2.22, 7.93, 22.84], [-4.41, 9.58, 23.67], [-1.54, 5.02, 23.07], [-5.99, 1.13, 24.08], [-4.99, 5.89, 24.29], [-2.47, 3.71, 23.96], [-2.85, 8.84, 24.4], [-2.01, 0.2, 25.51], [-3.71, 4.38, 25.19], [-3.57, 7.49, 25.49], [-7.17, 6.97, 7.13], [-8.63, 9.65, 7.15], [-6.61, 4.16, 7.03], [-10.03, 1.04, 7.91], [-0.36, 5.83, 7.48], [-7.54, 3.91, 8.55], [-7.62, 8.46, 8.05], [-6.07, 9.35, 8.66], [-9.31, 4.08, 8.73], [-6.88, 2.42, 9.42], [-8.33, 7.8, 9.66], [-9.2, 0.72, 9.91], [-6.6, 5.31, 9.63], [-10.25, 8.76, 10.64], [-10.24, 3.75, 10.71], [-7.72, 6.41, 10.71], [-7.69, 1.41, 10.74], [-6.37, 0.48, 11.59], [-9.2, 5.54, 11.4], [-8.45, 2.52, 12.04], [-6.96, 7.3, 12.16], [-9.1, 9.37, 12.56], [-6.33, 4.44, 12.56], [0.0, 1.13, 13.4], [0.0, 6.06, 13.4], [-7.71, 3.55, 13.4], [-7.71, 8.49, 13.4], [-6.33, 9.37, 14.24], [-9.1, 4.44, 14.24], [-7.0, 2.47, 14.76], [-8.43, 7.41, 14.76], [-9.1, 0.5, 15.27], [-6.33, 5.44, 15.27], [0.0, 8.75, 16.11], [0.0, 3.81, 16.11], [-7.71, 6.33, 16.11], [-7.71, 1.39, 16.11], [-6.33, 0.5, 16.95], [-9.1, 5.44, 16.95], [-8.43, 2.47, 17.46], [-7.0, 7.41, 17.46], [-9.1, 9.37, 17.98], [-6.33, 4.44, 17.98], [0.0, 1.13, 18.82], [0.0, 6.06, 18.82], [-7.71, 3.55, 18.82], [-7.71, 8.49, 18.82], [-6.33, 9.37, 19.66], [-9.1, 4.44, 19.66], [-6.97, 2.48, 20.15], [-8.49, 7.38, 20.09], [-9.24, 0.54, 20.74], [-6.32, 5.39, 20.64], [-0.32, 8.91, 21.77], [-0.21, 3.97, 21.55], [-7.7, 6.37, 21.35], [-7.79, 1.38, 21.37], [-6.45, 0.4, 22.2], [-8.77, 5.28, 22.43], [-8.08, 2.2, 23.0], [-6.85, 7.5, 22.57], [-9.57, 8.38, 24.03], [-6.18, 4.11, 23.6], [-0.53, 2.32, 25.17], [-9.8, 6.18, 24.97], [-7.98, 3.96, 23.47], [-7.76, 8.14, 24.0], [-7.06, 9.48, 25.06], [-9.1, 4.06, 24.94], [-7.71, 6.64, 25.19], [-2.86, 8.78, 36.17], [-3.89, 1.87, 35.18], [-1.83, 0.89, 33.69], [-4.92, 9.77, 32.85], [-1.7, 0.89, 30.3], [-4.94, 9.84, 29.6], [-2.82, 8.79, 28.41], [-5.89, 7.97, 26.91], [-6.97, 0.88, 36.17], [-8.0, 3.84, 35.18], [-5.94, 2.86, 33.69], [-9.04, 1.87, 32.85], [-5.96, 2.81, 30.39], [-9.06, 1.87, 29.54], [-6.91, 0.99, 28.13], [-9.95, 9.42, 26.5], [-0.8, 2.86, 36.17], [-1.83, 5.82, 35.18], [-10.06, 4.84, 33.69], [-2.86, 3.84, 32.85], [-10.11, 4.81, 30.23], [-2.76, 3.75, 29.62], [-0.76, 2.82, 27.86], [-3.6, 1.84, 26.88], [-4.92, 4.83, 36.17], [-5.95, 7.79, 35.18], [-3.89, 6.81, 33.69], [-6.98, 5.82, 32.85], [-3.91, 6.88, 30.44], [-7.19, 5.98, 29.47], [-4.95, 4.88, 28.53], [-7.78, 3.84, 27.08], [-9.03, 6.81, 36.17], [-10.06, 9.77, 35.18], [-8.0, 8.79, 33.69], [-0.81, 7.79, 32.85], [-8.07, 8.79, 30.21], [-0.68, 7.72, 29.53], [-9.31, 6.58, 27.77], [-2.34, 5.8, 26.97]], "relaxed_positions_A": [[-2.03, 6.97, 7.13], [-3.49, 9.65, 7.15], [-1.46, 4.16, 7.03], [-4.88, 1.04, 7.91], [-5.5, 5.83, 7.48], [-2.39, 3.91, 8.55], [-2.48, 8.46, 8.05], [-0.93, 9.35, 8.66], [-4.17, 4.08, 8.73], [-1.74, 2.42, 9.42], [-3.19, 7.8, 9.66], [-4.06, 0.72, 9.91], [-1.45, 5.31, 9.63], [-5.11, 8.76, 10.64], [-5.1, 3.75, 10.71], [-2.58, 6.41, 10.71], [-2.55, 1.41, 10.74], [-1.23, 0.48, 11.59], [-4.06, 5.54, 11.4], [-3.31, 2.52, 12.04], [-1.82, 7.3, 12.16], [-3.96, 9.37, 12.56], [-1.19, 4.44, 12.56], [-5.14, 1.13, 13.4], [-5.14, 6.06, 13.4], [-2.57, 3.55, 13.4], [-2.57, 8.49, 13.4], [-1.19, 9.37, 14.24], [-3.96, 4.44, 14.24], [-1.85, 2.47, 14.76], [-3.29, 7.41, 14.76], [-3.96, 0.5, 15.27], [-1.19, 5.44, 15.27], [-5.14, 8.75, 16.11], [-5.14, 3.81, 16.11], [-2.57, 6.33, 16.11], [-2.57, 1.39, 16.11], [-1.19, 0.5, 16.95], [-3.96, 5.44, 16.95], [-3.29, 2.47, 17.46], [-1.85, 7.41, 17.46], [-3.96, 9.37, 17.98], [-1.19, 4.44, 17.98], [-5.14, 1.13, 18.82], [-5.14, 6.06, 18.82], [-2.57, 3.55, 18.82], [-2.57, 8.49, 18.82], [-1.19, 9.37, 19.66], [-3.96, 4.44, 19.66], [-1.81, 2.63, 20.25], [-3.24, 7.39, 20.21], [-3.97, 0.64, 20.73], [-1.15, 5.64, 20.66], [-4.97, 8.76, 21.57], [-5.12, 3.8, 21.46], [-2.51, 6.39, 21.76], [-2.6, 1.53, 21.56], [-1.3, 0.72, 22.51], [-4.15, 5.63, 22.35], [-3.43, 2.69, 22.76], [-2.28, 7.94, 22.84], [-4.41, 9.63, 23.7], [-1.57, 5.05, 23.02], [-6.03, 1.14, 24.11], [-5.0, 5.9, 24.28], [-2.47, 3.73, 23.94], [-2.84, 8.85, 24.41], [-1.94, 0.21, 25.48], [-3.7, 4.41, 25.16], [-3.53, 7.55, 25.57], [-7.17, 6.97, 7.13], [-8.63, 9.65, 7.15], [-6.61, 4.16, 7.03], [-10.03, 1.04, 7.91], [-0.36, 5.83, 7.48], [-7.54, 3.91, 8.55], [-7.62, 8.46, 8.05], [-6.07, 9.35, 8.66], [-9.31, 4.08, 8.73], [-6.88, 2.42, 9.42], [-8.33, 7.8, 9.66], [-9.2, 0.72, 9.91], [-6.6, 5.31, 9.63], [-10.25, 8.76, 10.64], [-10.24, 3.75, 10.71], [-7.72, 6.41, 10.71], [-7.69, 1.41, 10.74], [-6.37, 0.48, 11.59], [-9.2, 5.54, 11.4], [-8.45, 2.52, 12.04], [-6.96, 7.3, 12.16], [-9.1, 9.37, 12.56], [-6.33, 4.44, 12.56], [0.0, 1.13, 13.4], [0.0, 6.06, 13.4], [-7.71, 3.55, 13.4], [-7.71, 8.49, 13.4], [-6.33, 9.37, 14.24], [-9.1, 4.44, 14.24], [-7.0, 2.47, 14.76], [-8.43, 7.41, 14.76], [-9.1, 0.5, 15.27], [-6.33, 5.44, 15.27], [0.0, 8.75, 16.11], [0.0, 3.81, 16.11], [-7.71, 6.33, 16.11], [-7.71, 1.39, 16.11], [-6.33, 0.5, 16.95], [-9.1, 5.44, 16.95], [-8.43, 2.47, 17.46], [-7.0, 7.41, 17.46], [-9.1, 9.37, 17.98], [-6.33, 4.44, 17.98], [0.0, 1.13, 18.82], [0.0, 6.06, 18.82], [-7.71, 3.55, 18.82], [-7.71, 8.49, 18.82], [-6.33, 9.37, 19.66], [-9.1, 4.44, 19.66], [-6.98, 2.45, 20.12], [-8.52, 7.4, 20.09], [-9.24, 0.55, 20.75], [-6.36, 5.38, 20.59], [-0.34, 8.93, 21.78], [-0.21, 3.99, 21.55], [-7.7, 6.37, 21.33], [-7.78, 1.38, 21.37], [-6.5, 0.36, 22.24], [-8.79, 5.3, 22.39], [-8.06, 2.28, 22.97], [-6.83, 7.47, 22.56], [-9.57, 8.38, 24.07], [-6.16, 4.19, 23.64], [-0.44, 2.3, 25.03], [-9.77, 6.22, 25.09], [-7.96, 4.03, 23.46], [-7.75, 8.12, 23.98], [-7.08, 9.47, 25.05], [-9.06, 4.07, 24.94], [-7.64, 6.61, 25.13], [-2.84, 8.8, 36.25], [-3.87, 1.89, 35.25], [-1.81, 0.91, 33.76], [-4.9, 9.79, 32.92], [-1.73, 0.9, 30.31], [-4.89, 9.82, 29.57], [-2.79, 8.77, 28.33], [-5.87, 7.99, 26.9], [-6.96, 0.9, 36.25], [-7.99, 3.86, 35.25], [-5.93, 2.88, 33.76], [-9.02, 1.89, 32.92], [-5.94, 2.84, 30.4], [-9.06, 1.9, 29.46], [-6.89, 0.98, 28.16], [-9.89, 9.47, 26.56], [-0.78, 2.88, 36.25], [-1.82, 5.84, 35.25], [-10.04, 4.86, 33.76], [-2.85, 3.86, 32.92], [-10.12, 4.8, 30.26], [-2.76, 3.73, 29.47], [-0.72, 2.77, 27.76], [-3.55, 1.82, 26.72], [-4.9, 4.85, 36.25], [-5.93, 7.81, 35.25], [-3.87, 6.84, 33.76], [-6.96, 5.84, 32.92], [-3.86, 6.87, 30.47], [-7.2, 6.02, 29.48], [-4.97, 4.94, 28.52], [-7.72, 3.88, 27.04], [-9.01, 6.83, 36.25], [-10.04, 9.79, 35.25], [-7.98, 8.81, 33.76], [-0.79, 7.81, 32.92], [-8.04, 8.83, 30.3], [-0.69, 7.76, 29.63], [-9.36, 6.59, 27.82], [-2.34, 5.8, 26.96]], "largest_force_eV_per_A": 0.073}, "notes_on_the_results": {"warnings": ["BiGaO₃'s bare levels, and so the dipole, are those of its partly filled plane, and may be far from a real surface's. So may the line-up, where the crystals hardly bond.", "The joined cell has rearranged, moving an atom of Bi in BiGaO₃ by 1.5 Å, and another search could end elsewhere.", "Alone, the slab of BiGaO₃ has rearranged, moving an atom of Bi by 1.3 Å. Its bare levels are that slab's, and the work is measured against it."]}, "run_times": ["structure search with the learned potential PET-MAD and D3 (180 atoms): 565 s on 16 vCPUs (AMD EPYC).", "r²SCAN+rVV10 potentials and edges of a bulk crystal in our DFT code (20 atoms): 7 s on 16 vCPUs (AMD EPYC).", "HSE06 band edges of a bulk crystal in our DFT code (20 atoms): 26 s on 60 vCPUs (AMD EPYC).", "r²SCAN+rVV10 relaxation of a slab in our DFT code, 2 runs (140 to 180 atoms): 97 to 1,050 s each on 16 vCPUs (AMD EPYC, Intel Xeon).", "r²SCAN+rVV10 single point of a slab in our DFT code (180 atoms): 360 s on 60 vCPUs (Intel Xeon).", "r²SCAN+rVV10 single point of a slab in our DFT code (140 atoms): 283 s on 16 vCPUs (AMD EPYC).", "r²SCAN+rVV10 relaxation of a slab in our DFT code (40 atoms): 180 s on 16 vCPUs (AMD EPYC).", "r²SCAN+rVV10 single point of a slab in our DFT code (40 atoms): 167 s on 16 vCPUs (AMD EPYC)."]}